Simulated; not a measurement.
{"material": "amorphous Ge₃₆Sb₁₂Se₂₇Te₂₅", "family": "chalcogenide glasses", "design": {"Ge": 36, "As": 0, "Sb": 12, "Si": 0, "Ga": 0, "chalcogens": {"Se": 52, "Te": 48}}, "nominal_atomic_percent": {"Ge": 36, "Sb": 12, "Se": 27.04, "Te": 24.96}, "method": "One small cell of this glass, which a learned potential quenched from the melt. r²SCAN-D3 in the DFT code relaxed the atoms without spin, in a cell whose volume the potential had set, and HSE06 was run on the result. A gap lies between a cell's highest filled and lowest empty levels at Γ. The gap without tail states leaves about four orbitals per hundred atoms out of each band. The formation energy is from the elements' crystals, with no correction. The quench is many orders of magnitude faster than any real melt's, and the glass has no hydrogen or pores, so a deposited film may be denser or lighter. This composition may crystallise or unmix when it is really melted. In tests r²SCAN-D3 lowered the potential's resting cells by 20 to 75 meV/atom, so the potential's structures are approximate.", "check_against_measurements": "None of these values has been checked against measurements.", "atoms_in_the_cell": {"Ge": 29, "Sb": 10, "Se": 22, "Te": 20}, "shows_crystalline_order": false, "formation_energy_ev_per_atom": -0.045, "r2scan_gap_ev": 0.417, "r2scan_gap_without_tail_states_ev": 1.257, "hse06_gap_ev": 0.6, "hse06_gap_without_tail_states_ev": 1.581, "relaxation": {"converged": true, "steps": 28, "energy_change_ev": -2.782, "largest_force_left_ev_per_angstrom": 0.055}, "structure_from_the_learned_potential": {"cubic_cell_side_angstrom": 13.478, "positions_angstrom": {"Ge": [[7.485, 4.403, 1.201], [13.2, 6.98, 12.09], [4.805, 2.694, 13.219], [2.562, 2.442, 4.214], [7.046, 5.848, 4.997], [3.714, 12.706, 0.9], [6.034, 10.408, 2.499], [10.958, 11.896, 9.364], [1.049, 7.536, 5.889], [11.165, 9.985, 0.983], [8.04, 5.766, 8.611], [3.176, 12.441, 5.614], [11.022, 6.433, 6.855], [1.572, 8.25, 9.823], [8.41, 0.312, 8.251], [4.249, 4.158, 3.22], [2.587, 7.709, 3.964], [7.508, 8.264, 5.684], [12.712, 6.568, 3.038], [0.016, 11.452, 7.304], [5.663, 1.536, 6.553], [5.588, 0.722, 10.475], [5.488, 10.607, 12.046], [10.937, 7.571, 1.563], [10.197, 3.396, 4.197], [8.509, 7.258, 2.164], [7.22, 12.445, 11.849], [0.078, 12.509, 1.104], [10.609, 1.69, 0.966]], "Sb": [[0.335, 5.073, 6.828], [7.976, 8.244, 13.128], [13.473, 3.579, 10.527], [10.633, 3.918, 11.068], [4.013, 10.082, 4.281], [10.493, 1.116, 11.797], [4.713, 7.006, 11.364], [1.836, 1.228, 8.263], [13.384, 1.057, 12.001], [1.481, 8.988, 12.61]], "Se": [[7.676, 0.129, 6.039], [7.32, 2.093, 9.393], [0.744, 4.906, 12.608], [9.116, 10.598, 13.29], [4.038, 2.545, 10.985], [2.103, 11.612, 2.284], [1.383, 7.048, 2.011], [4.243, 6.111, 4.636], [11.278, 10.727, 7.162], [10.893, 6.917, 12.733], [6.041, 12.598, 1.554], [10.09, 3.936, 1.69], [7.1, 2.201, 0.013], [5.457, 9.184, 10.126], [4.424, 0.682, 4.451], [3.182, 1.549, 1.071], [5.459, 9.027, 0.537], [12.822, 10.55, 12.73], [6.29, 5.116, 7.194], [12.844, 7.287, 9.719], [10.741, 0.692, 8.35], [9.709, 5.773, 4.783]], "Te": [[3.082, 6.143, 9.258], [1.884, 9.573, 7.418], [5.442, 9.45, 6.621], [9.026, 8.135, 7.921], [9.472, 13.475, 2.564], [2.949, 3.488, 6.733], [4.234, 13.088, 8.131], [12.302, 8.459, 4.899], [10.041, 4.034, 8.258], [6.776, 3.356, 3.705], [7.986, 11.492, 9.449], [7.185, 5.547, 11.094], [0.676, 0.095, 5.805], [0.322, 12.241, 9.794], [8.424, 9.667, 3.583], [13.052, 4.108, 4.262], [13.209, 1.859, 1.408], [3.222, 11.936, 11.929], [4.405, 5.098, 0.735], [11.663, 11.767, 2.947]]}}, "structure_relaxed_by_dft": {"cubic_cell_side_angstrom": 13.478, "positions_angstrom": {"Ge": [[7.486, 4.409, 1.211], [13.145, 6.716, 12.099], [4.786, 2.771, 13.127], [2.384, 2.287, 4.464], [7.242, 5.704, 4.963], [3.658, 12.977, 1.115], [6.481, 10.533, 2.412], [10.943, 11.529, 9.282], [1.269, 7.43, 6.002], [11.193, 9.802, 0.933], [7.976, 5.716, 8.657], [2.789, 12.357, 5.234], [11.12, 6.281, 6.999], [1.393, 8.067, 9.831], [8.376, 0.274, 8.29], [4.102, 4.397, 3.155], [2.83, 8.019, 4.117], [7.508, 8.163, 5.851], [12.904, 6.956, 2.974], [13.323, 11.6, 6.677], [5.599, 1.465, 6.744], [5.553, 0.574, 10.43], [5.386, 10.77, 12.091], [10.886, 7.371, 1.588], [10.888, 3.236, 4.248], [8.515, 7.171, 2.364], [7.216, 12.593, 11.89], [0.209, 12.5, 0.989], [10.406, 1.554, 0.874]], "Sb": [[0.532, 4.797, 6.57], [7.975, 8.318, 13.26], [13.264, 3.439, 10.566], [10.423, 3.794, 11.164], [4.337, 10.285, 4.265], [10.237, 0.924, 11.5], [4.735, 7.136, 11.299], [1.776, 1.193, 8.407], [13.174, 0.783, 11.804], [1.237, 8.887, 12.529]], "Se": [[7.691, 0.294, 6.058], [7.194, 2.02, 9.375], [0.746, 4.658, 12.622], [9.099, 10.653, 0.119], [4.033, 2.415, 10.917], [2.069, 11.999, 2.665], [1.468, 7.849, 2.069], [4.794, 6.742, 3.71], [10.986, 10.909, 6.914], [10.858, 6.601, 12.812], [5.933, 12.79, 1.616], [10.077, 3.76, 1.917], [7.057, 2.209, 13.392], [5.086, 9.415, 10.121], [4.335, 0.681, 4.579], [3.127, 1.807, 1.106], [5.468, 9.13, 0.481], [12.48, 10.273, 12.366], [6.326, 5.053, 7.154], [12.748, 6.922, 9.733], [10.745, 0.534, 8.7], [9.834, 5.377, 5.035]], "Te": [[3.067, 6.093, 9.35], [1.718, 9.439, 7.613], [5.735, 9.958, 6.62], [9.161, 8.018, 8.018], [9.703, 13.299, 2.794], [3.157, 3.727, 6.627], [4.211, 12.966, 8.265], [12.462, 8.393, 5.078], [9.966, 3.953, 8.39], [6.598, 3.344, 3.551], [7.896, 11.477, 9.455], [7.047, 5.462, 11.089], [0.196, 1.172, 6.088], [0.445, 12.237, 9.332], [9.067, 9.247, 4.009], [13.465, 4.456, 3.77], [13.058, 1.677, 1.157], [3.015, 11.975, 12.271], [4.454, 5.162, 0.557], [11.888, 11.648, 2.904]]}}, "run_times": ["a learned potential's quench at 0.5 K/ps in LAMMPS, 4 melts to a run, 4 runs (400 atoms): 4,493 to 4,625 s each on 4 vCPUs (Intel Xeon).", "a learned potential's quench of 6 small cells in LAMMPS (81 atoms): 282 s on 4 vCPUs (AMD EPYC).", "r²SCAN-D3 relaxation, 6 runs (81 to 83 atoms): 188 to 502 s each on 16 vCPUs (AMD EPYC, Intel Xeon).", "r²SCAN-D3 single point, 6 runs (81 to 83 atoms): 11 to 32 s each on 16 vCPUs (AMD EPYC, Intel Xeon).", "HSE06 single point, 6 runs (81 to 83 atoms): 36 to 106 s each on 16 vCPUs (AMD EPYC, Intel Xeon)."]}